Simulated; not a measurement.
{"series": "Ordered monolayers: R–SH → RS* + ½ H₂; bare TiN(100); 3.74 molecules per nm²", "what_changes": "the tail", "about": "These values are gathered from the members' own records, and the series may have further members that aren't given here. A pair of members is compared in the methods that have both. The methods disagree on it if two put it in opposite orders, each by more than any stated margin, and it's otherwise too close to tell if one is within that margin. Signs are counted likewise. A percentage is null where the mean size is within the margin. Agreement between methods doesn't show that they're right.", "quantities": [{"quantity": "the energy of the equation, per molecule, in eV", "methods_and_checks": ["Plane-wave PAW DFT in VASP 6.6.1, at 0 K with no vibrations. rev-vdW-DF2 relaxed the structures, and r²SCAN+rVV10, optB88-vdW and BEEF-vdW are single points on those. These calculations missed our marks against measured monolayers, as their changes of work function are off by 69 to 87%, mostly too negative, and their energies are unchecked. A second, harder search of 55 random layers found a packing over 0.1 eV lower for 3 of them, by up to 0.3 eV (16%). It moved their changes of work function, which depend strongly on the packing, by about 0.14 eV (12%) on average, and by up to 1.6 eV."], "members": [{"member": "R = ethyl", "rev-vdW-DF2": -1.24, "r²SCAN+rVV10": -1.39, "optB88-vdW": -1.38, "BEEF-vdW": -0.93}, {"member": "R = butyl", "rev-vdW-DF2": -1.41, "r²SCAN+rVV10": -1.58, "optB88-vdW": -1.61, "BEEF-vdW": -1.03}, {"member": "R = 1H,1H,2H,2H-perfluorohexyl", "rev-vdW-DF2": -1.55, "r²SCAN+rVV10": -1.8, "optB88-vdW": -1.91, "BEEF-vdW": -1.42}, {"member": "R = pentafluorophenyl", "rev-vdW-DF2": -1.62, "r²SCAN+rVV10": -1.92, "optB88-vdW": -1.92, "BEEF-vdW": -1.37}, {"member": "R = phenyl", "rev-vdW-DF2": -1.57, "r²SCAN+rVV10": -1.74, "optB88-vdW": -1.78, "BEEF-vdW": -1.18}, {"member": "R = benzyl", "rev-vdW-DF2": -1.56, "r²SCAN+rVV10": -1.74, "optB88-vdW": -1.8, "BEEF-vdW": -1.17}, {"member": "R = octyl", "rev-vdW-DF2": -1.72, "r²SCAN+rVV10": -1.9, "optB88-vdW": -2.08, "BEEF-vdW": -1.41}, {"member": "R = 1H,1H,2H,2H-perfluorodecyl", "rev-vdW-DF2": -1.77, "r²SCAN+rVV10": -2.1, "optB88-vdW": -2.34, "BEEF-vdW": -1.72}, {"member": "R = 11-aminoundecyl", "rev-vdW-DF2": -2.06, "r²SCAN+rVV10": -2.29, "optB88-vdW": -2.55, "BEEF-vdW": -1.34}, {"member": "R = 11-hydroxyundecyl", "rev-vdW-DF2": -2.08, "r²SCAN+rVV10": -2.31, "optB88-vdW": -2.56, "BEEF-vdW": -1.4}, {"member": "R = undec-10-enyl", "rev-vdW-DF2": -1.94, "r²SCAN+rVV10": -2.17, "optB88-vdW": -2.38, "BEEF-vdW": -1.31}, {"member": "R = undecyl", "rev-vdW-DF2": -1.97, "r²SCAN+rVV10": -2.19, "optB88-vdW": -2.43, "BEEF-vdW": -1.31}, {"member": "R = 12,12,12-trifluorododecyl", "rev-vdW-DF2": -2.06, "r²SCAN+rVV10": -2.33, "optB88-vdW": -2.59, "BEEF-vdW": -1.37}, {"member": "R = biphenyl-4-yl", "rev-vdW-DF2": -1.88, "r²SCAN+rVV10": -2.07, "optB88-vdW": -2.23, "BEEF-vdW": -1.37}, {"member": "R = dodecyl", "rev-vdW-DF2": -2.05, "r²SCAN+rVV10": -2.28, "optB88-vdW": -2.55, "BEEF-vdW": -1.36}, {"member": "R = octadecyl", "rev-vdW-DF2": -2.56, "r²SCAN+rVV10": -2.75, "optB88-vdW": -3.27, "BEEF-vdW": -2.1}], "agreement": {"margin": 0.1, "all methods": {"on_each_member's_sign": {"agree": 16, "disagree": 0}, "on_each_pair's_order": {"agree": 61, "disagree": 9, "too_close_to_tell": 50}}, "r²SCAN+rVV10 against rev-vdW-DF2": {"on_each_member's_sign": {"agree": 16, "disagree": 0}, "on_each_pair's_order": {"agree": 96, "disagree": 0, "too_close_to_tell": 24}, "mean_difference": -0.22, "mean_absolute_difference_as_percent_of_the_mean_size": 12.1, "mean_absolute_difference_in_changes_between_members_as_percent_of_their_mean_size": 15.3}, "optB88-vdW against rev-vdW-DF2": {"on_each_member's_sign": {"agree": 16, "disagree": 0}, "on_each_pair's_order": {"agree": 97, "disagree": 1, "too_close_to_tell": 22}, "mean_difference": -0.396, "mean_absolute_difference_as_percent_of_the_mean_size": 21.8, "mean_absolute_difference_in_changes_between_members_as_percent_of_their_mean_size": 48.5}, "BEEF-vdW against rev-vdW-DF2": {"on_each_member's_sign": {"agree": 16, "disagree": 0}, "on_each_pair's_order": {"agree": 61, "disagree": 9, "too_close_to_tell": 50}, "mean_difference": 0.453, "mean_absolute_difference_as_percent_of_the_mean_size": 25.0, "mean_absolute_difference_in_changes_between_members_as_percent_of_their_mean_size": 66.6}}}, {"quantity": "the change of work function, in eV", "methods_and_checks": ["Plane-wave PAW DFT in VASP 6.6.1, at 0 K with no vibrations. rev-vdW-DF2 relaxed the structures, and r²SCAN+rVV10, optB88-vdW and BEEF-vdW are single points on those. These calculations missed our marks against measured monolayers, as their changes of work function are off by 69 to 87%, mostly too negative, and their energies are unchecked. A second, harder search of 55 random layers found a packing over 0.1 eV lower for 3 of them, by up to 0.3 eV (16%). It moved their changes of work function, which depend strongly on the packing, by about 0.14 eV (12%) on average, and by up to 1.6 eV."], "members": [{"member": "R = ethyl", "rev-vdW-DF2": 0.84, "r²SCAN+rVV10": 1.03, "optB88-vdW": 0.88, "BEEF-vdW": 0.98}, {"member": "R = butyl", "rev-vdW-DF2": 0.86, "r²SCAN+rVV10": 1.05, "optB88-vdW": 0.89, "BEEF-vdW": 0.98}, {"member": "R = 1H,1H,2H,2H-perfluorohexyl", "rev-vdW-DF2": 2.5, "r²SCAN+rVV10": 2.71, "optB88-vdW": 2.56, "BEEF-vdW": 2.67}, {"member": "R = pentafluorophenyl", "rev-vdW-DF2": 2.62, "r²SCAN+rVV10": 2.81, "optB88-vdW": 2.68, "BEEF-vdW": 2.82}, {"member": "R = phenyl", "rev-vdW-DF2": 0.84, "r²SCAN+rVV10": 1.04, "optB88-vdW": 0.88, "BEEF-vdW": 1.0}, {"member": "R = benzyl", "rev-vdW-DF2": 0.89, "r²SCAN+rVV10": 1.08, "optB88-vdW": 0.93, "BEEF-vdW": 1.03}, {"member": "R = octyl", "rev-vdW-DF2": 1.34, "r²SCAN+rVV10": 1.59, "optB88-vdW": 1.38, "BEEF-vdW": 1.47}, {"member": "R = 1H,1H,2H,2H-perfluorodecyl", "rev-vdW-DF2": 2.48, "r²SCAN+rVV10": 2.69, "optB88-vdW": 2.54, "BEEF-vdW": 2.65}, {"member": "R = 11-aminoundecyl", "rev-vdW-DF2": 1.59, "r²SCAN+rVV10": 1.77, "optB88-vdW": 1.64, "BEEF-vdW": 1.71}, {"member": "R = 11-hydroxyundecyl", "rev-vdW-DF2": 0.79, "r²SCAN+rVV10": 0.98, "optB88-vdW": 0.85, "BEEF-vdW": 0.93}, {"member": "R = undec-10-enyl", "rev-vdW-DF2": 1.14, "r²SCAN+rVV10": 1.33, "optB88-vdW": 1.18, "BEEF-vdW": 1.27}, {"member": "R = undecyl", "rev-vdW-DF2": 0.9, "r²SCAN+rVV10": 1.09, "optB88-vdW": 0.95, "BEEF-vdW": 1.02}, {"member": "R = 12,12,12-trifluorododecyl", "rev-vdW-DF2": 2.22, "r²SCAN+rVV10": 2.43, "optB88-vdW": 2.27, "BEEF-vdW": 2.36}, {"member": "R = biphenyl-4-yl", "rev-vdW-DF2": 0.82, "r²SCAN+rVV10": 1.02, "optB88-vdW": 0.86, "BEEF-vdW": 0.97}, {"member": "R = dodecyl", "rev-vdW-DF2": 0.88, "r²SCAN+rVV10": 1.06, "optB88-vdW": 0.92, "BEEF-vdW": 1.0}, {"member": "R = octadecyl", "rev-vdW-DF2": 1.33, "r²SCAN+rVV10": 1.56, "optB88-vdW": 1.38, "BEEF-vdW": 1.48}], "agreement": {"margin": 0.3, "all methods": {"on_each_member's_sign": {"agree": 16, "disagree": 0}, "on_each_pair's_order": {"agree": 75, "disagree": 0, "too_close_to_tell": 45}}, "r²SCAN+rVV10 against rev-vdW-DF2": {"on_each_member's_sign": {"agree": 16, "disagree": 0}, "on_each_pair's_order": {"agree": 76, "disagree": 0, "too_close_to_tell": 44}, "mean_difference": 0.2, "mean_absolute_difference_as_percent_of_the_mean_size": 14.5, "mean_absolute_difference_in_changes_between_members_as_percent_of_their_mean_size": 2.6}, "optB88-vdW against rev-vdW-DF2": {"on_each_member's_sign": {"agree": 16, "disagree": 0}, "on_each_pair's_order": {"agree": 76, "disagree": 0, "too_close_to_tell": 44}, "mean_difference": 0.0469, "mean_absolute_difference_as_percent_of_the_mean_size": 3.4, "mean_absolute_difference_in_changes_between_members_as_percent_of_their_mean_size": 1.4}, "BEEF-vdW against rev-vdW-DF2": {"on_each_member's_sign": {"agree": 16, "disagree": 0}, "on_each_pair's_order": {"agree": 75, "disagree": 0, "too_close_to_tell": 45}, "mean_difference": 0.144, "mean_absolute_difference_as_percent_of_the_mean_size": 10.4, "mean_absolute_difference_in_changes_between_members_as_percent_of_their_mean_size": 3.4}}}]}